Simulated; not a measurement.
{"property": "how strain changes a point defect's energies", "host": "α-Al2O3", "formula": "Al2O3", "defect": "F on a site of O paired with an interstitial H", "symbol": "F_O–H_i", "method": "Plane-wave PAW DFT, in a supercell of 190 sites with one k-point away from Γ, Gaussian smearing of 0.01 eV and no symmetry, at 0 K and without vibrations, dispersion or spin–orbit coupling. Each charge starts from its own lowest site, structure and spin, which a search of many sites, rebonded shapes and random moves had found in r²SCAN and HSE06, without strain and with an older build. HSE06 relaxed the atoms to 0.005 eV/Å without strain, and to 0.01 at each strain of the series. DD-r²SCAN and r²SCAN each moved the atoms again, without strain. Each method has its own lattice and elastic constants, and its cutoff's middle is 510 eV in HSE06, 570 eV in DD-r²SCAN and 570 eV in r²SCAN. DD-r²SCAN is a dielectric-dependent global hybrid on r²SCAN, whose 32.2% of exact exchange is the inverse of r²SCAN's optical permittivity. G₀W₀ gives only the slope of the host's gap, on r²SCAN's orbitals and lattice and among 4×4×4 k-points. Each relaxed cell was searched for lower electronic states. A strained one starts from the unstrained structure and magnetic order, so another form may come lower under strain. Dipoles come from the stress less the perfect supercell's, averaged over the defect's own symmetry. Charged formation energies have Kumagai and Oba's correction, with r²SCAN's static permittivity and its slope in the strain. Their dipoles take the band edge's own slope, in place of the program's estimated offset.", "known_error": "Against measurements, and as a share of their mean size, HSE06 missed the volumes of 12 dopants in Si, Ge, GaAs and diamond by 20% on average, the pressure shifts of 16 levels in Si, Ge, GaAs and InP by 19%, and the traceless dipoles of 6 defects in Si and diamond by 26%, with every clear sign right. Most of those levels' shifts are largely the band's own. No other host was checked, and so no oxide or nitride.", "definitions": "Strain and stress are positive in tension. The conventional cell's a lies along x and its b in the plane of x and y, and tensors are listed as xx, yy, zz, yz, xz and xy. The elastic dipole is minus the formation energy's slope in the strain, with the atoms' chemical potentials fixed. The relaxation volume is that energy's slope in the pressure, where 1 Å³ is 6.24 meV/GPa. It's the crystal's change of volume at a fixed number of sites. An atom's listed neighbours are only its nearest, and may leave out bonds that are over about a tenth longer. A charged defect's values depend on where its electrons go, and have the Fermi level tied to the valence band's top unless they name the conduction band. Where a strain splits either edge, dipoles and slopes take its mean, while the series takes the highest valence state and the lowest conduction one. Under biaxial strain the crystal is a film on the named plane with a free face, and under uniaxial stress a bar along the named direction with free sides, both by linear elasticity. Slopes are for the printed orientation under each equivalent plane or direction. The series takes at each sign the one that lowers the energy most, as if the defect could turn. Each charge is oriented and turned by itself, so the difference of two charges' printed slopes needn't be a level's. The values hold only for the printed form and its copies under the host's symmetry. Any form on an unlike site or along an unlike bond wasn't strained, though it can lie close in energy and have slopes of the other sign.", "notes": ["At the charge +2: In the search this pair lay above its separated parts at every Fermi level, so it isn't bound, and would last only while they can't move.", "By the search it can also take the charge +3, at which it wasn't strained.", "At a biaxial strain of -2% in HSE06, the charge 0 may have changed its form, as an atom moved 0.76 Å and its energy is 80 meV lower than the stresses account for.", "At a biaxial strain of +2% in HSE06, the charge 0 may have changed its form, as an atom moved 0.74 Å and its energy is 75 meV lower than the stresses account for."], "host_crystal": {"space_group": "R-3c", "a_b_c_Å": {"HSE06": [4.753, 4.753, 12.98], "DD-r²SCAN": [4.719, 4.719, 12.89], "r²SCAN": [4.759, 4.759, 12.996]}, "volume_per_atom_Å3": {"HSE06": 8.46, "DD-r²SCAN": 8.29, "r²SCAN": 8.5}, "bulk_modulus_GPa": {"HSE06": 258, "DD-r²SCAN": 277, "r²SCAN": 255}, "elastic_constants_in_HSE06_GPa": {"C11": 500, "C12": 166, "C13": 121, "C14": 21, "C24": -21, "C33": 503, "C44": 150, "C56": 21, "C66": 167}, "band_gap_eV": {"HSE06": 8.17, "DD-r²SCAN": 10.51, "r²SCAN": 7.15}, "gap_under_pressure_meV_per_GPa": {"HSE06": 51.3, "DD-r²SCAN": 50.2, "r²SCAN": 49.6, "G₀W₀": 56.8}, "dipole_to_add_per_unit_charge_for_the_conduction_band_in_HSE06_eV": [17.6, 17.6, 5.3, 0.0, 0.0, 0.0]}, "states": [{"charge": 2, "net_spin_μB": 0, "structure_in_HSE06": {"point_group_within_0.1_Å": "1", "in_words": "One H lies between the sites, with 1 O at 0.98 Å. One F has 2 Al at 1.88 Å and 1 Al at 2.10 Å, and lies on a site of O, which in the perfect crystal has 4 neighbours at a mean 1.91 Å. One Al lies between the sites, with 3 O at 1.80 to 1.81 Å, 3 O at 2.01 to 2.06 Å and 1 Al at 2.51 Å. A site of Al, which in the perfect crystal has 6 neighbours at a mean 1.91 Å, is empty, with 5 O at 1.83 to 2.07 Å and 1 F at 2.10 Å from its middle.", "nearest_atoms_Å": ["H -1.17 -0.55 0.47", "F 1.43 0.18 1.27", "Al -0.12 0.19 -1.64", "O -0.94 -1.11 1.25", "O -1.78 0.22 -0.93", "O 0.79 1.59 -0.98", "O 0.62 -1.31 -0.98", "Al 2.23 1.59 0.32", "Al 2.28 -1.26 2.12", "O -0.84 1.50 -2.97", "O 1.37 0.11 -3.01", "O -0.96 -1.11 -3.01", "O -0.89 1.46 1.34", "Al -0.23 0.24 2.56", "Al -0.15 0.17 -4.15"]}, "Bader_charges_and_volumes_in_HSE06": "H +0.63 e and 1.2 Å³; F -0.93 e and 11.1 Å³; Al +2.58 e and 3.1 Å³; the perfect host's Al +2.59 e and 3.1 Å³; the perfect host's O -1.72 e and 12.0 Å³", "elastic_dipole_eV": {"HSE06": [2.7, 3.6, 26.0, 0.4, -2.9, 0.3], "DD-r²SCAN": [2.4, 3.4, 26.4, 0.4, -2.9, 0.2], "r²SCAN": [2.7, 3.7, 26.0, 0.4, -2.8, 0.2]}, "relaxation_volume_Å3": {"HSE06": 7.0, "DD-r²SCAN": 6.5, "r²SCAN": 7.1}, "relaxation_volume_with_the_Fermi_level_at_the_conduction_band_Å3": {"HSE06": 23.5, "DD-r²SCAN": 22.6, "r²SCAN": 23.0}, "slopes_of_the_formation_energy": {"meV_per_%_of_biaxial_strain": {"(0 0 1)": {"HSE06": 63, "DD-r²SCAN": 69, "r²SCAN": 60}}, "meV_per_%_of_strain_under_uniaxial_stress": {"[1 0 0]": {"HSE06": 29, "DD-r²SCAN": 32, "r²SCAN": 28}, "[0 1 0]": {"HSE06": 27, "DD-r²SCAN": 28, "r²SCAN": 25}, "[1 1 0]": {"HSE06": 11, "DD-r²SCAN": 13, "r²SCAN": 10}}}}, {"charge": 0, "net_spin_μB": 0, "structure_in_HSE06": {"point_group_within_0.1_Å": "1", "in_words": "One F lies between the sites, with 1 Al at 1.76 Å and 1 H at 1.86 Å. One H lies between the sites, with 2 Al at 1.73 to 1.79 Å, 1 F at 1.86 Å and 1 O at 2.04 Å. A site of O, which in the perfect crystal has 4 neighbours at a mean 1.91 Å, is empty, with 1 Al at 1.84 Å and 3 Al at 2.00 to 2.05 Å from its middle.", "nearest_atoms_Å": ["F 0.24 0.71 0.54", "H -0.15 -0.75 -0.54", "Al 0.79 -1.36 0.78", "Al 0.89 1.55 -0.87", "Al -1.56 -0.03 -1.38", "O -0.89 -1.50 -2.28", "Al -1.61 0.10 1.39"]}, "Bader_charges_and_volumes_in_HSE06": "F -0.95 e and 9.4 Å³; H -0.75 e and 6.1 Å³", "elastic_dipole_eV": {"HSE06": [7.7, 12.7, 6.1, 3.5, -0.1, 2.0], "DD-r²SCAN": [7.9, 13.3, 6.4, 4.0, 0.0, 2.1], "r²SCAN": [7.7, 12.7, 6.2, 3.7, -0.1, 2.1]}, "relaxation_volume_Å3": {"HSE06": 5.4, "DD-r²SCAN": 5.3, "r²SCAN": 5.5}, "slopes_of_the_formation_energy": {"meV_per_%_of_biaxial_strain": {"(0 0 1)": {"HSE06": -175, "DD-r²SCAN": -181, "r²SCAN": -176}}, "meV_per_%_of_strain_under_uniaxial_stress": {"[1 0 0]": {"HSE06": -23, "DD-r²SCAN": -21, "r²SCAN": -22}, "[0 1 0]": {"HSE06": -58, "DD-r²SCAN": -61, "r²SCAN": -58}, "[1 1 0]": {"HSE06": -103, "DD-r²SCAN": -109, "r²SCAN": -106}}}}, {"charge": -2, "net_spin_μB": 0, "structure_in_HSE06": {"point_group_within_0.1_Å": "1", "in_words": "One F lies between the sites, with 2 Al at 1.71 to 1.83 Å. One H lies between the sites, with 2 Al at 1.54 to 1.62 Å. A site of O, which in the perfect crystal has 4 neighbours at a mean 1.91 Å, is empty, with 1 Al at 1.35 Å, 2 Al at 1.91 to 1.97 Å and 1 Al at 2.15 Å from its middle. The host's other largest moves are Al by 0.67 Å.", "nearest_atoms_Å": ["F 0.24 -0.79 -0.70", "H 0.28 0.92 0.97", "Al 0.10 1.03 -0.56", "Al 0.37 1.19 2.57", "Al 0.58 -1.71 0.70", "Al -1.98 -0.07 0.96", "Al -2.02 -0.02 -1.55"]}, "Bader_charges_and_volumes_in_HSE06": "F -0.97 e and 9.3 Å³; H -0.83 e and 5.4 Å³", "elastic_dipole_eV": {"HSE06": [36.7, 32.8, 3.7, -3.1, 0.3, -10.2], "DD-r²SCAN": [38.7, 33.5, 3.3, -3.1, 0.1, -10.8], "r²SCAN": [36.6, 32.5, 3.1, -3.0, 0.1, -10.4]}, "relaxation_volume_Å3": {"HSE06": 14.7, "DD-r²SCAN": 14.2, "r²SCAN": 14.7}, "relaxation_volume_with_the_Fermi_level_at_the_conduction_band_Å3": {"HSE06": -1.7, "DD-r²SCAN": -1.9, "r²SCAN": -1.2}, "slopes_of_the_formation_energy": {"meV_per_%_of_biaxial_strain": {"(0 0 1)": {"HSE06": -677, "DD-r²SCAN": -706, "r²SCAN": -676}}, "meV_per_%_of_strain_under_uniaxial_stress": {"[1 0 0]": {"HSE06": -269, "DD-r²SCAN": -288, "r²SCAN": -271}, "[0 1 0]": {"HSE06": -337, "DD-r²SCAN": -351, "r²SCAN": -339}, "[1 1 0]": {"HSE06": -106, "DD-r²SCAN": -108, "r²SCAN": -106}}}}], "levels": [{"transition": "(+2/0)", "above_the_valence_band_eV": {"HSE06": 4.94, "DD-r²SCAN": 6.04, "r²SCAN": 4.06}, "growth_of_its_distance_from_the_valence_band_meV_per_GPa": {"HSE06": -5, "DD-r²SCAN": -4, "r²SCAN": -5}, "growth_of_its_distance_from_the_conduction_band_meV_per_GPa": {"HSE06": 56, "DD-r²SCAN": 54, "r²SCAN": 54}}, {"transition": "(0/-2)", "above_the_valence_band_eV": {"HSE06": 7.75, "DD-r²SCAN": 9.1, "r²SCAN": 6.96}, "growth_of_its_distance_from_the_valence_band_meV_per_GPa": {"HSE06": 29, "DD-r²SCAN": 28, "r²SCAN": 29}, "growth_of_its_distance_from_the_conduction_band_meV_per_GPa": {"HSE06": 22, "DD-r²SCAN": 22, "r²SCAN": 21}}], "agreement_of_the_methods": "Each of the defect's volumes and slopes has 3 methods. Of the 21 that aren't close to zero, they agree on every sign, and their range is a median 5% of the largest size. They agree on the order of the charges' volumes.", "series_in_HSE06": {"hydrostatic_pressure": {"volume_change_%": [-1.5, 0.0, 1.5], "pressure_GPa": [3.99, 0.0, -3.74], "band_gap_eV": [8.369, 8.17, 7.973], "charge_+2": {"change_in_formation_energy_meV": [168, 0, -171], "the_same_at_the_conduction_band_meV": [566, 0, -565], "mean_distance_from_H_to_its_1_nearest_O_Å": [0.983, 0.982, 0.981], "mean_distance_from_F_to_its_2_nearest_Al_Å": [1.869, 1.878, 1.886]}, "charge_0": {"change_in_formation_energy_meV": [131, 0, -132], "mean_distance_from_F_to_its_1_nearest_Al_Å": [1.764, 1.764, 1.763], "mean_distance_from_H_to_its_2_nearest_Al_Å": [1.755, 1.763, 1.771]}, "charge_-2": {"change_in_formation_energy_meV": [349, 0, -355], "mean_distance_from_F_to_its_2_nearest_Al_Å": [1.767, 1.769, 1.771], "mean_distance_from_H_to_its_2_nearest_Al_Å": [1.583, 1.583, 1.582]}, "(+2/0)_above_the_valence_band_eV": [4.921, 4.959], "(0/-2)_above_the_valence_band_eV": [7.859, 7.75, 7.638]}, "biaxial_strain_on_(0 0 1)": {"strain_%": [-2.0, -1.0, 0.0, 1.0, 2.0], "stress_GPa": [-13.01, -6.29, 0.0, 5.88, 11.37], "volume_change_per_unit_strain": 1.52, "band_gap_eV": [8.594, 8.408, 8.17, 7.843, 7.519], "rise_of_the_valence_top_beyond_its_mean_slope_meV": [222, 88, 0, -2, -6], "charge_+2": {"change_in_formation_energy_meV": [305, 108, 0, 59, 106], "the_same_at_the_conduction_band_meV": [1153, 584, 0, -595, -1196], "mean_distance_from_H_to_its_1_nearest_O_Å": [0.98, 0.981, 0.982, 0.983, 0.984], "mean_distance_from_F_to_its_2_nearest_Al_Å": [1.856, 1.867, 1.878, 1.888, 1.899]}, "charge_0": {"change_in_formation_energy_meV": [162, 165, 0, -184, -496], "mean_distance_from_F_to_its_1_nearest_Al_Å": [2.098, 1.788, 1.764, 1.748, 1.826], "mean_distance_from_H_to_its_2_nearest_Al_Å": [2.035, 1.759, 1.763, 1.778, 2.065]}, "charge_-2": {"change_in_formation_energy_meV": [872, 490, 0, -673, -1352], "mean_distance_from_F_to_its_2_nearest_Al_Å": [1.766, 1.767, 1.769, 1.773, 1.776], "mean_distance_from_H_to_its_2_nearest_Al_Å": [1.605, 1.59, 1.583, 1.578, 1.577]}, "(0/-2)_above_the_valence_band_eV": [8.105, 7.913, 7.75, 7.505, 7.322]}, "uniaxial_stress_along_[1 0 0]_unless_another_is_named": {"strain_%": [-1.0, 0.0, 1.0], "stress_GPa": [-4.3, 0.0, 4.23], "volume_change_per_unit_strain": 0.53, "band_gap_eV": [8.242, 8.17, 8.053], "rise_of_the_valence_top_beyond_its_mean_slope_meV": [40, 0, 0], "charge_+2": {"direction": ["[1 0 0]", null, "[1 1 0]"], "change_in_formation_energy_meV": [49, 0, 10], "the_same_at_the_conduction_band_meV": [193, 0, -224], "mean_distance_from_H_to_its_1_nearest_O_Å": [0.982, 0.982, 0.982], "mean_distance_from_F_to_its_2_nearest_Al_Å": [1.882, 1.878, 1.884]}, "charge_0": {"direction": ["[1 0 0]", null, "[1 1 0]"], "change_in_formation_energy_meV": [17, 0, -107], "mean_distance_from_F_to_its_1_nearest_Al_Å": [1.773, 1.764, 1.755], "mean_distance_from_H_to_its_2_nearest_Al_Å": [1.765, 1.763, 1.753]}, "charge_-2": {"direction": ["[1 1 0]", null, "[0 1 0]"], "change_in_formation_energy_meV": [19, 0, -342], "mean_distance_from_F_to_its_2_nearest_Al_Å": [1.762, 1.769, 1.771], "mean_distance_from_H_to_its_2_nearest_Al_Å": [1.587, 1.583, 1.581]}, "(0/-2)_above_the_valence_band_eV": [7.751, 7.75, 7.633]}}, "run_times": ["HSE06 relaxation and search for lower states of the perfect supercell, in the DFT code (190 atoms): 35 s on one H200.", "HSE06 relaxation and search for lower states, in the DFT code, 4 runs (191 atoms): 24 to 27 s each on one H200.", "HSE06 relaxations and searches for lower states under strain of the perfect supercell, in the DFT code (190 atoms): 43 s on one H100.", "HSE06 relaxations and searches for lower states under strain of the perfect supercell, in the DFT code, 4 runs (190 atoms): 38 to 74 s each on one H200.", "HSE06 relaxations and searches for lower states under strain, in the DFT code, 3 runs (191 atoms): 143 to 155 s each on one H200.", "DD-r²SCAN relaxation and search for lower states of the perfect supercell, in the DFT code (190 atoms): 36 s on one H200.", "DD-r²SCAN relaxation and search for lower states, in the DFT code, 3 runs (191 atoms): 33 to 38 s each on one H200.", "r²SCAN relaxation and search for lower states of the perfect supercell, in the DFT code (190 atoms): 118 s on 8 vCPUs (AMD EPYC).", "r²SCAN relaxation and search for lower states, in the DFT code, 3 runs (191 atoms): 95 to 117 s each on 8 vCPUs (AMD EPYC)."]}